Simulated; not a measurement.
{"film": "amorphous InGaZnO₄", "defect": "one H in an oxygen vacancy", "series": "Single H atoms in oxygen vacancies in amorphous InGaZnO₄, from site to site", "method": "Plane-wave PAW DFT in our DFT code, at the one k-point (¼, ¼, ¼) and at the film's own fixed lattice. r²SCAN found the structures, with the middle of a smooth cutoff at 330 eV in the searches and then at 540 eV. HSE06, DD-PBE0 and HISS are single points at those structures, at 510 eV. DD-PBE0 has 1/ε∞ = 0.276 of exact exchange, by the film's calculated ε∞, and HISS is a double range-separated hybrid. An even number of electrons was relaxed without spin, and then tested for a lower magnetic state in r²SCAN, but in the hybrids only at saddles with a narrow gap. \"HSE06, relaxed\" is no single point, but has each structure converged again in HSE06. At each charge DFT relaxed starting structures about the site, and for a full shell that stayed there a learned potential proposed more. The lowest form at the site was taken, which needn't be the lowest in the cell. Where hops were searched, it then settled, step by step, into any lower minimum that it reaches with its electrons kept, either over less than 0.2 eV or, if that minimum is no hop away, by a way no higher than its lowest hop. Values are for the settled form unless they say otherwise. Only forms with the H on metal were searched, and a hydroxyl beside trapped electrons may lie lower. Further electrons count as the defect's if a metal within 4.2 Å of the H has a good share of them, so their trap may be a new bond beside it. Some starts at −1 moved metals or an O by 1 to 3 Å to make room for one, and how fast such a form arises is unknown. The learned potential followed up only the first round of those starts, and only where that gave a new or lower form. A hop moves an O or H by over 1.5 Å to another site, or changes what an H is bonded to. It keeps any trapped electrons at every minimum and saddle on its way, and in r²SCAN has a barrier back of at least 0.15 eV. Its barrier is r²SCAN's highest saddle over the start, with no zero-point energy or correction for images. Where it has several, those within 0.1 eV of that one were tested too, and some lower ones, as where its prefactor is large. Its rate adds the waiting time over any of them that lengthens the wait by a quarter or more in some method. An untested one may still be the slowest. A rate is along that one way, and counts no time in any minimum but the start. A hop's end may fall further. A single hop may be undone, so these aren't the activation energies of diffusion. Climbing-image nudged elastic bands (NEBs) ran towards the likeliest neighbouring minima. A saddle was sought at each hump, and any that converged was relaxed down both sides, until saddles, or NEBs with no hump, joined the two ends, or a few rounds had run. The lowest hops found are given, with each sort of end in turn. Rates are from harmonic transition-state theory with quantum modes and no thermal expansion, times Skodje and Truhlar's tunnelling factor for a parabolic barrier. A prefactor is one saddle's rate divided by exp(−barrier/kT), so it includes the zero-point energy, which the barrier leaves out. Every method's rate has r²SCAN's prefactor, in which any other mode within 15 cm⁻¹ of zero counts as 15. The modes are the whole cell's, at the lower cutoff. Structures and charges are r²SCAN's. In, Ga and Zn count as bonded to O within 2.65, 2.35 and 2.5 Å, and to H within 2.45, 2.2 and 2.25. A bond to O is broken or made if it passes that by 0.15 Å on both sides. Coordinates are in Å from the O, the vacant site, the H or the middle of two H.", "film's_making": "The film is modelled by 8 cubic, periodic and stoichiometric cells of 168 atoms, with no surface and no hydrogen of their own. A learned potential cooled each from a melt, at 10 K/ps from 1,900 to 700 K, at no pressure. r²SCAN relaxed the cells to zero pressure, though a cube keeps a shear stress of about 1 GPa, and aged them: it put a vacancy (neutral, and +2) or a proton at each O, or a hydride beside each metal atom, relaxed, undid that and relaxed again, and kept any form that was over 0.04 eV lower with no O–O or metal–metal bond. A wider search can still find lower ones. A sputtered or ALD film isn't made so, and its structure may differ.", "known_errors": "At 34 sites r²SCAN's search was repeated with twice the effort and another seed. Of their 50 lowest barriers, 37 stayed within 0.05 eV. The rest moved by a median of 24%, and three several-fold, mostly as the defect began in another form. At the full cutoff and with opposite finite differences, 12 hops' r²SCAN prefactors moved by 0.08 of a decade (root mean square; 20%), but the harmonic approximation itself wasn't tested. Converged again in cells eight times as large, in r²SCAN at the lower cutoff, 61 barriers moved by 0.10 eV (root mean square; 12% of their mean), and most where the defect rearranges the film widely. Nine more had saddles whose filled level lay over r²SCAN's conduction edge or within 0.3 eV of it, and at least four of those ionised. Even with their electrons kept at the defect, the nine fell by 25% on average (17% in HSE06 at those structures), and two by over 75%. At the same structures, 31 r²SCAN barriers differed in VASP by 0.05 eV (root mean square; 6%). Against the RPA at the same structures, 36 barriers of defects with H were on average 12% lower in r²SCAN, and 7 to 8% in HSE06 and DD-PBE0, while HISS's scattered by 12%. For 24 of bare vacancies, the root mean square difference was 5% in HSE06 and DD-PBE0, 10% in r²SCAN and 14% in HISS.", "lab_check": "We found no measured barrier or rate that is known to be this defect's, so these values are unchecked. Models of films' anneals and transistors' drift that were built on like calculations have missed their tests against measurements.", "cell": {"atoms": "In24 Ga24 Zn24 O96", "side_Å": 12.85, "film's_density_g/cm³": 5.84}, "site": "cell 7, site 105 (In2Zn), an O that was chosen at random, apart from its cell's others", "charges": [{"charge": "+1", "start": {"vacant_O_site_in_the_perfect_film": {"its_metals_(and_how_many_O_each_has)": "Zn at 2.01 Å (5 O), In at 2.06 Å (5 O), In at 2.06 Å (5 O)", "Bader_charge_e": -1.27, "electron's_potential_energy_over_the_mean_at_O_eV": 0.58}, "hydrogen_is": "H on metal", "hydrogen": [{"nearest_O_Å": 2.628, "its_metals": "In at 1.86 Å (5 O), In at 1.88 Å (4 O)", "Bader_charge_e": -0.45}]}, "search": "36 relaxations at neighbouring places, 23 NEBs and 30 saddles", "hops": [{"hop": "from H on metal to a hydroxyl", "saddles_on_the_way": 1, "H_moves_Å": [2.04], "film's_change": {"furthest_move": "O by 0.79 Å", "move_over_0.5_Å": "2 O and 2 Zn", "bonds_broken": "2 In–O and 1 Zn–O", "bonds_made": "1 Zn–O"}, "saddle": {"its_unstable_mode_moves_most": "H", "hydrogen": [{"nearest_O_Å": 1.482, "its_metals": "In at 1.83 Å (4 O), In at 2.13 Å (4 O)", "Bader_charge_e": -0.1}], "atoms_within_3.5_Å_of_the_moving_H_xyz": "H 0.00 0.00 0.00; O 1.17 0.03 0.90; In -0.12 1.79 -0.35; In -1.68 -1.08 -0.74; Zn 0.53 -1.59 1.80; O -0.42 -2.44 0.25; O -1.05 -0.78 2.74; In 2.99 -1.02 0.09; O 2.76 0.29 -1.57; O -3.21 -0.39 0.68; Zn 1.58 -0.94 -2.75; In 1.97 1.56 2.16; O -0.26 -1.57 -2.92; O 1.03 3.05 0.94; O 2.02 -2.33 -1.38; O -1.91 2.75 -0.93; O 0.93 2.80 -1.87", "imaginary_wavenumber_cm⁻¹": 1254}, "end": {"hydrogen_is": "a hydroxyl", "hydrogen": [{"nearest_O_Å": 0.975, "next_O_Å": 2.54, "between_those_O_Å": 2.93, "nearest_O's_metals": "Zn at 1.96 Å (5 O), In at 2.17 Å (5 O), In at 2.24 Å (7 O)", "Bader_charge_e": 0.51}], "trapped_electrons": {"of_the_highest_filled_level": "In with 3 O has 16% (and gains 0.81 e), In with 5 O has 8% (and gains 0.33 e)", "closest_of_those_metals": "In–In at 2.97 Å, against 3.62 in the perfect film"}}, "end_over_the_start_eV": {"r²SCAN": 0.15, "HSE06": 0.01, "DD-PBE0": 0.01, "HISS": 0.05}, "barrier_eV": {"r²SCAN": 1.22, "HSE06": 1.21, "DD-PBE0": 1.24, "HISS": 1.39}, "barrier's_range_across_methods": {"eV": 0.18, "percent_of_their_mean": 14}, "zero-point_change_eV": -0.07, "rates": {"100 °C": {"prefactor_THz": 1700.0, "log10_of_the_rate_per_second": {"r²SCAN": -1.2, "HSE06": -1.2, "DD-PBE0": -1.6, "HISS": -3.5}, "range_in_decades": 2.4, "H's_rate_over_D's": 3.6}, "250 °C": {"prefactor_THz": 630.0, "log10_of_the_rate_per_second": {"r²SCAN": 3.1, "HSE06": 3.1, "DD-PBE0": 2.8, "HISS": 1.4}, "range_in_decades": 1.7, "H's_rate_over_D's": 2.1}, "400 °C": {"prefactor_THz": 450.0, "log10_of_the_rate_per_second": {"r²SCAN": 5.5, "HSE06": 5.6, "DD-PBE0": 5.3, "HISS": 4.3}, "range_in_decades": 1.3, "H's_rate_over_D's": 1.8}}}, {"hop": "from H on metal to a hydroxyl", "saddles_on_the_way": 1, "H_moves_Å": [2.62], "film's_change": {"furthest_move": "O by 0.70 Å", "move_over_0.5_Å": "2 O and 1 In", "bonds_broken": "2 In–O", "bonds_made": "1 Zn–O"}, "saddle": {"its_unstable_mode_moves_most": "H", "hydrogen": [{"nearest_O_Å": 1.519, "its_metals": "In at 1.91 Å (4 O), In at 2.31 Å (4 O)", "Bader_charge_e": -0.09}], "atoms_within_3.5_Å_of_the_moving_H_xyz": "H 0.00 0.00 0.00; O -1.31 -0.37 0.67; In 0.52 -1.46 -1.10; In 1.84 1.37 -0.25; Ga -0.65 -0.04 2.37; O 0.12 2.47 -0.95; O -0.24 1.72 2.26; O -0.75 -0.66 -2.67; Zn -0.87 1.42 -2.36; O 0.88 -0.99 2.59; Zn -2.12 -2.21 0.46; O 3.08 -0.04 0.74; O 1.65 -2.71 0.13; In -1.10 2.90 0.76; Zn -3.25 0.46 0.09; O -2.63 0.98 -1.79; O -0.84 -3.17 -0.57; Zn 2.48 -1.68 1.62", "imaginary_wavenumber_cm⁻¹": 1222}, "end": {"hydrogen_is": "a hydroxyl", "hydrogen": [{"nearest_O_Å": 0.968, "next_O_Å": 2.61, "between_those_O_Å": 3.09, "nearest_O's_metals": "Ga at 1.91 Å (4 O), Zn at 2.09 Å (4 O), Zn at 2.30 Å (6 O)", "Bader_charge_e": 0.54}], "trapped_electrons": {"of_the_highest_filled_level": "In with 4 O has 18% (and gains 0.66 e), In with 4 O has 13% (and gains 0.44 e)", "closest_of_those_metals": "In–In at 2.94 Å, against 3.62 in the perfect film"}}, "end_over_the_start_eV": {"r²SCAN": 0.04, "HSE06": -0.07, "DD-PBE0": -0.06, "HISS": 0.03}, "barrier_eV": {"r²SCAN": 1.29, "HSE06": 1.31, "DD-PBE0": 1.35, "HISS": 1.54}, "barrier's_range_across_methods": {"eV": 0.25, "percent_of_their_mean": 18}, "zero-point_change_eV": -0.07, "rates": {"100 °C": {"prefactor_THz": 1000.0, "log10_of_the_rate_per_second": {"r²SCAN": -2.4, "HSE06": -2.7, "DD-PBE0": -3.3, "HISS": -5.8}, "range_in_decades": 3.4, "H's_rate_over_D's": 3.4}, "250 °C": {"prefactor_THz": 400.0, "log10_of_the_rate_per_second": {"r²SCAN": 2.2, "HSE06": 1.9, "DD-PBE0": 1.6, "HISS": -0.2}, "range_in_decades": 2.4, "H's_rate_over_D's": 2.1}, "400 °C": {"prefactor_THz": 280.0, "log10_of_the_rate_per_second": {"r²SCAN": 4.8, "HSE06": 4.6, "DD-PBE0": 4.3, "HISS": 2.9}, "range_in_decades": 1.9, "H's_rate_over_D's": 1.8}}}, {"hop": "H moves among the metals", "saddles_on_the_way": 1, "H_moves_Å": [4.87], "film's_change": {"furthest_move": "O by 0.87 Å", "move_over_0.5_Å": "1 O", "bonds_made": "1 Zn–O"}, "saddle": {"its_unstable_mode_moves_most": "H", "hydrogen": [{"nearest_O_Å": 2.061, "its_metals": "In at 1.79 Å (4 O), Ga at 1.97 Å (5 O)", "Bader_charge_e": -0.38}], "atoms_within_3.5_Å_of_the_moving_H_xyz": "H 0.00 0.00 0.00; In -1.75 0.27 0.23; Ga 0.64 0.24 -1.84; O 1.06 -1.44 -1.03; O -1.01 -1.41 1.47; O -0.93 1.49 -1.47; O -0.87 1.65 1.62; O 1.81 1.41 -0.90; In 0.36 2.58 0.08; O 1.75 -0.80 1.93; In -0.03 0.00 2.77; Zn 2.68 0.41 0.63; In 0.96 -2.52 0.76; O -0.54 -0.69 -3.07; Zn -0.24 -2.60 -2.15", "imaginary_wavenumber_cm⁻¹": 163}, "end": {"hydrogen_is": "H on metal", "hydrogen": [{"nearest_O_Å": 2.342, "its_metals": "Zn at 1.72 Å (4 O), In at 1.95 Å (6 O), In at 2.03 Å (5 O)", "Bader_charge_e": -0.48}]}, "end_over_the_start_eV": {"r²SCAN": 1.58, "HSE06": 1.61, "DD-PBE0": 1.62, "HISS": 1.69}, "barrier_eV": {"r²SCAN": 2.75, "HSE06": 2.77, "DD-PBE0": 2.79, "HISS": 2.93}, "barrier's_range_across_methods": {"eV": 0.18, "percent_of_their_mean": 6}, "zero-point_change_eV": 0.0, "rates": {"100 °C": {"prefactor_THz": 55.0, "log10_of_the_rate_per_second": {"r²SCAN": -23.5, "HSE06": -23.7, "DD-PBE0": -24.0, "HISS": -25.9}, "range_in_decades": 2.4, "H's_rate_over_D's": 1.0}, "250 °C": {"prefactor_THz": 65.0, "log10_of_the_rate_per_second": {"r²SCAN": -12.7, "HSE06": -12.9, "DD-PBE0": -13.1, "HISS": -14.4}, "range_in_decades": 1.7, "H's_rate_over_D's": 1.1}, "400 °C": {"prefactor_THz": 69.0, "log10_of_the_rate_per_second": {"r²SCAN": -6.8, "HSE06": -6.9, "DD-PBE0": -7.1, "HISS": -8.1}, "range_in_decades": 1.3, "H's_rate_over_D's": 1.1}}}], "notes": ["At the start, relaxing in HSE06 led to another structure, with a move of 0.7 Å, so that has no value."]}], "note_on_the_runs": "A run of rough relaxations has up to four, with the time of all and the steps of the longest.", "run_times": ["rough r²SCAN relaxations of a search, in our DFT code, 9 runs (168 atoms): 215 to 471 s each on 8 vCPUs (AMD EPYC).", "rough r²SCAN bands, with their saddles and descents, in our DFT code, 23 runs (168 atoms): 193 to 2,135 s each on 8 vCPUs (AMD EPYC).", "r²SCAN saddle search and single point, in our DFT code, 3 runs (168 atoms): 249 to 286 s each on 8 vCPUs (AMD EPYC).", "single points in HSE06, DD-PBE0, HISS, with the search for lower states, in our DFT code, 6 runs (168 atoms): 37 to 48 s each on one H200.", "HSE06 saddle search and single point, in our DFT code, 3 runs (168 atoms): 29 to 32 s each on one H200.", "r²SCAN relaxation and single point, in our DFT code, 3 runs (168 atoms): 202 to 301 s each on 8 vCPUs (AMD EPYC).", "HSE06 relaxation and single point, in our DFT code, 3 runs (168 atoms): 21 to 29 s each on one H200.", "the whole cell's rough r²SCAN force constants, by finite differences, in our DFT code, 4 runs (168 atoms): 149 to 167 s each on one H200."]}